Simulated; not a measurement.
{"series": "The slip by 1/6[1 1 -2] on (1 1 1) in L1₂ Al3Sc, by biaxial strain", "what_changes": "the biaxial strain", "about": "These values are gathered from the members' own records, and the series may have further members that aren't given here. A pair of members is compared in the methods that have both. The methods disagree on it if two put it in opposite orders, each by more than any stated margin, and it's otherwise too close to tell if one is within that margin. Signs are counted likewise. A percentage is null where the mean size is within the margin. Agreement between methods doesn't show that they're right.", "quantities": [{"quantity": "the highest energy on the straight path, in mJ/m²", "methods_and_checks": [{"for": ["−2% of biaxial strain", "+2% of biaxial strain"], "about": "r²SCAN relaxed a member in the DFT code, with plane waves and PAW, and any other functional is a single point on that structure, scaled to its own volume but for HSE06 and TASK. The strain lies in the fault's plane, and the crystal is free along the normal. The energy of slip hasn't been checked against measurements. The effect of strain or of carriers hasn't been checked against measurements."}, {"for": ["none"], "about": "r²SCAN relaxed a member in the DFT code, with plane waves and PAW, and any other functional is a single point on that structure, scaled to its own volume but for HSE06 and TASK. The energy of slip hasn't been checked against measurements."}], "members": [{"member": "−2% of biaxial strain", "r2SCAN": 622.0, "PBEsol": 574.0, "RPBE": 500.0, "LDA": 620.0}, {"member": "none", "r2SCAN": 621.0, "PBEsol": 571.0, "RPBE": 500.0, "LDA": 614.0}, {"member": "+2% of biaxial strain", "r2SCAN": 624.0, "PBEsol": 573.0, "RPBE": 505.0, "LDA": 614.0}], "agreement": {"margin": 5.0, "all methods": {"on_each_member's_sign": {"agree": 3, "disagree": 0}, "on_each_pair's_order": {"agree": 0, "disagree": 0, "too_close_to_tell": 3}}, "PBEsol against r2SCAN": {"on_each_member's_sign": {"agree": 3, "disagree": 0}, "on_each_pair's_order": {"agree": 0, "disagree": 0, "too_close_to_tell": 3}, "mean_difference": -49.7, "mean_absolute_difference_as_percent_of_the_mean_size": 8.0, "mean_absolute_difference_in_changes_between_members_as_percent_of_their_mean_size": null}, "RPBE against r2SCAN": {"on_each_member's_sign": {"agree": 3, "disagree": 0}, "on_each_pair's_order": {"agree": 0, "disagree": 0, "too_close_to_tell": 3}, "mean_difference": -121.0, "mean_absolute_difference_as_percent_of_the_mean_size": 19.4, "mean_absolute_difference_in_changes_between_members_as_percent_of_their_mean_size": null}, "LDA against r2SCAN": {"on_each_member's_sign": {"agree": 3, "disagree": 0}, "on_each_pair's_order": {"agree": 0, "disagree": 0, "too_close_to_tell": 3}, "mean_difference": -6.33, "mean_absolute_difference_as_percent_of_the_mean_size": 1.0, "mean_absolute_difference_in_changes_between_members_as_percent_of_their_mean_size": null}}}]}